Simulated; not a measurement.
{"series": "The wires of Re (hcp) along [10-10]", "what_changes": "the diameter, and with it the cross-section's shape and any surplus element", "about": "These values are gathered from the members' own records, and the series may have further members that aren't given here. A pair of members is compared in the methods that have both. The methods disagree on it if two put it in opposite orders, each by more than any stated margin, and it's otherwise too close to tell if one is within that margin. Signs are counted likewise. A percentage is null where the mean size is within the margin. Agreement between methods doesn't show that they're right.", "quantities": [{"quantity": "the ballistic conductance per area along [10-10], in 1/(fΩ m²)", "methods_and_checks": ["Plane-wave DFT in VASP, for perfect, free-standing cuts through the crystal, relaxed in r²SCAN in their shortest repeat, and scaled to each other method's lattice. PBEsol+SOC has spin–orbit coupling. Sizes are nominal. The ballistic conductance counts the open channels at 300 K, and isn't a resistivity. It hasn't been checked against measurements."], "members": [{"member": "0.48 nm, of Re6", "note": "It has moments in r²SCAN, unlike the bulk in these runs. r²SCAN tends to overestimate a metal's moments, so they may be too large or spurious. The methods differ by over half on the largest moment, which is part of their spread. In r²SCAN two starts ended in different states of the spins, and this is the lowest that we found. In PBEsol+SOC the conductance changes by over half within 0.1 eV of the chemical potential, so a small error in the levels would move it much.", "r²SCAN": 0.641, "PBEsol": 0.614, "RPBE": 0.674, "PBEsol+SOC": 0.456}, {"member": "0.56 nm, of Re8", "r²SCAN": 1.36, "PBEsol": 1.27, "RPBE": 1.23, "PBEsol+SOC": 1.2}, {"member": "0.77 nm, of Re15", "r²SCAN": 0.565, "PBEsol": 0.609, "RPBE": 0.576, "PBEsol+SOC": 0.485}, {"member": "1.05 nm, of Re28", "note": "It has moments in r²SCAN, unlike the bulk in these runs. r²SCAN tends to overestimate a metal's moments, so they may be too large or spurious. The methods differ by over half on the largest moment, which is part of their spread.", "r²SCAN": 0.534, "PBEsol": 0.732, "RPBE": 0.704, "PBEsol+SOC": 0.531}], "agreement": {"margin": 0.03, "all methods": {"on_each_member's_sign": {"agree": 4, "disagree": 0}, "on_each_pair's_order": {"agree": 3, "disagree": 2, "too_close_to_tell": 1}}, "PBEsol against r²SCAN": {"on_each_member's_sign": {"agree": 4, "disagree": 0}, "on_each_pair's_order": {"agree": 3, "disagree": 2, "too_close_to_tell": 1}, "mean_difference": 0.0312, "mean_absolute_difference_as_percent_of_the_mean_size": 11.6, "mean_absolute_difference_in_changes_between_members_as_percent_of_their_mean_size": 36.6}, "RPBE against r²SCAN": {"on_each_member's_sign": {"agree": 4, "disagree": 0}, "on_each_pair's_order": {"agree": 4, "disagree": 1, "too_close_to_tell": 1}, "mean_difference": 0.021, "mean_absolute_difference_as_percent_of_the_mean_size": 11.1, "mean_absolute_difference_in_changes_between_members_as_percent_of_their_mean_size": 36.1}, "PBEsol+SOC against r²SCAN": {"on_each_member's_sign": {"agree": 4, "disagree": 0}, "on_each_pair's_order": {"agree": 3, "disagree": 2, "too_close_to_tell": 1}, "mean_difference": -0.107, "mean_absolute_difference_as_percent_of_the_mean_size": 13.8, "mean_absolute_difference_in_changes_between_members_as_percent_of_their_mean_size": 24.5}}}, {"quantity": "the excess energy over the bulk and any surplus element, for the nominal surface, in J/m²", "methods_and_checks": ["Plane-wave DFT in VASP, for perfect, free-standing cuts through the crystal, relaxed in r²SCAN in their shortest repeat, and scaled to each other method's lattice. PBEsol+SOC has spin–orbit coupling. Sizes are nominal. The ballistic conductance counts the open channels at 300 K, and isn't a resistivity. It hasn't been checked against measurements."], "members": [{"member": "0.48 nm, of Re6", "note": "It has moments in r²SCAN, unlike the bulk in these runs. r²SCAN tends to overestimate a metal's moments, so they may be too large or spurious. The methods differ by over half on the largest moment, which is part of their spread. In r²SCAN two starts ended in different states of the spins, and this is the lowest that we found. In PBEsol+SOC the conductance changes by over half within 0.1 eV of the chemical potential, so a small error in the levels would move it much.", "r²SCAN": 3.51, "PBEsol": 3.75, "RPBE": 3.08}, {"member": "0.56 nm, of Re8", "r²SCAN": 3.5, "PBEsol": 3.7, "RPBE": 3.04}, {"member": "0.77 nm, of Re15", "r²SCAN": 3.57, "PBEsol": 3.79, "RPBE": 3.12}, {"member": "1.05 nm, of Re28", "note": "It has moments in r²SCAN, unlike the bulk in these runs. r²SCAN tends to overestimate a metal's moments, so they may be too large or spurious. The methods differ by over half on the largest moment, which is part of their spread.", "r²SCAN": 3.53, "PBEsol": 3.75, "RPBE": 3.1}], "agreement": {"margin": 0.03, "all methods": {"on_each_member's_sign": {"agree": 4, "disagree": 0}, "on_each_pair's_order": {"agree": 2, "disagree": 0, "too_close_to_tell": 4}}, "PBEsol against r²SCAN": {"on_each_member's_sign": {"agree": 4, "disagree": 0}, "on_each_pair's_order": {"agree": 3, "disagree": 0, "too_close_to_tell": 3}, "mean_difference": 0.22, "mean_absolute_difference_as_percent_of_the_mean_size": 6.2, "mean_absolute_difference_in_changes_between_members_as_percent_of_their_mean_size": 52.2}, "RPBE against r²SCAN": {"on_each_member's_sign": {"agree": 4, "disagree": 0}, "on_each_pair's_order": {"agree": 2, "disagree": 0, "too_close_to_tell": 4}, "mean_difference": -0.442, "mean_absolute_difference_as_percent_of_the_mean_size": 12.5, "mean_absolute_difference_in_changes_between_members_as_percent_of_their_mean_size": 47.8}}}]}